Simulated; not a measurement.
{"formula": "Sr3Rh4Zn2", "space_group": "C2/m", "property": "Bader charges", "method": {"name": "r²SCAN, with Bader's analysis of the density", "program": "our DFT code", "known_error": "In our tests on over 100 crystals, our DFT code's and VASP's mean charges of an element differed by 0.01 e in the median, and by about 0.3 e at most, in perchlorates, where our DFT code's match a calculation with all the electrons."}, "notes": ["Sites are numbered by element in the order of the structure's list, and are given only where an element's atoms differ by 0.05 e or more.", "A Bader charge is not an oxidation state: in a salt it's usually smaller, and in an alloy it also counts how the atoms share the space.", "Our own script averages the atoms' charges, and gives any maximum of the density on a bond between two like atoms of a non-metal or metalloid to those atoms.", "Electrons between the atoms, as in an electride, count as an atom's unless the density has a maximum there."], "caution": "The crystal's structure or ground state is in some doubt; see the notes after the results.", "values": {"mean_charges_e": {"Sr": 1.31, "Rh": -0.97, "Zn": -0.02}, "charges_of_unlike_sites_e": {"Sr1": 1.35, "Sr2": 1.29, "Rh1": -1.14, "Rh2": -0.8}, "mean_basin_volumes_Å3": {"Sr": 20.0, "Rh": 25.4, "Zn": 18.8}}, "structure": {"cell": {"a": 10.973, "b": 4.343, "c": 8.516, "beta": 100.73}, "sites": [["Sr", "2a", 0, 0, 0], ["Sr", "4i", 0.3716, 0, 0.6234], ["Rh", "4i", 0.0818, 0, 0.6343], ["Rh", "4i", 0.2463, 0, 0.9222], ["Zn", "4i", 0.3338, 0, 0.2251]], "relaxed_in": "r²SCAN", "starting_structure": "a guess, made by putting other elements into another crystal's structure, and relaxing or resizing it with learned potentials"}, "ground_state": {"method": "r²SCAN", "program": "our DFT code", "energy_above_hull_meV_per_atom": 4, "magnetic_order": "ferromagnetic", "kind_of_order_is_decided_in_this_method": false}, "notes_on_the_results": {"notes": ["The remaining notes are on the crystal's structure and ground state.", "The magnetic order is undecided, since the lowest states are too close to rank with confidence. DFT often gives a metal weak moments that the real one lacks, so this one's may not be real."]}, "run_times": {"this_property": ["Our DFT code, r²SCAN single point with Bader charges (9 atoms, 480 k-points, spin-polarised): 57 s on 16 vCPUs (AMD EPYC)."]}}